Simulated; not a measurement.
{"title": "F dissolved in IrSi, between its sites and at its vacancies", "series": ["F in silicides, at vacancies", "F in silicides, between the sites", "Light impurities in IrSi, at Ir vacancies", "Light impurities in IrSi, at Si vacancies", "Light impurities in IrSi, between the sites"], "method": "Plane-wave PAW DFT in VASP 6.6.1, in a neutral periodic cell of the ideal crystal, of fixed size, with no spin–orbit coupling. The supercells have no spin, though PBEsol tested the guest's main structures for a moment. The learned potentials PET-OMat-S 1.0 and PET-MAD-S 1.6 proposed structures and shaped the optimiser's steps, and give none of the values. r²SCAN relaxed them with quicker settings: a coarse 2×2×2 k-mesh, a smearing of 0.2 eV, a cutoff of 400 eV, and softer PAW datasets, some with fewer semicore shells. Those also gave the guest's force constants, by central differences with the host held still. Its final energies are single points at 500 eV, with the recommended or harder datasets, on a 5×5×5 mesh in the coarse mesh's density (Harris's energy), extrapolated from a smearing of 0.1 eV to none. For those each structure was given any symmetry that it had within 0.1 Å, and stretched to those datasets' lattice, which was relaxed at 800 eV. r²SCAN+rVV10, PBEsol and RPBE gave single points at those structures on the coarse mesh, stretched to each one's own lattice (for r²SCAN+rVV10 only to first order, by the pressure), and take r²SCAN's correction for the mesh and its force constants. Each relaxed its own gases and elements.", "search": "Each potential relaxed the guest from starts all over the crystal and within 2.8 Å of each vacancy, and shook the lowest forms. Forms with a neighbour of another element in the vacancy, and the guest at that neighbour's site, were also sought. r²SCAN screened the unlike low ones by single points, and relaxed the likeliest. A lower form can be missed, and the guest meets no other defect or guest. Twenty random cases were searched again, harder and from another seed but with the same potentials. They gave no lower interstitial, and one trap that was 0.04 eV lower. ", "definitions": "A solution energy is that of putting one guest atom in the crystal, in the lowest form found, and is positive where that costs energy. It's static unless it has the zero-point energies, of the guest and the gas alone. At a vacancy the guest may take the empty site or lie beside it, and the removed atom joins its own pure element (face-centred cubic Ir; diamond-cubic Si), so those energies are lower in a crystal that is poor in that element, and the sites are not for one equilibrium. A binding energy is that gained when an interstitial guest meets a vacancy that is already there. A solubility is the guests per host atom in equilibrium with 1 bar of each named gas, for an ideal gas and guests that don't meet. Above about −2 it only says how far the guest's activity must fall for the solution to be dilute, and any compound that the guest forms with the host would cap it. Values at a temperature count the guest's own harmonic vibrations and its equivalent places, but not the host's vibrations, expansion, melting or changes of phase, which can be worth a decade or two. A relaxation volume is the defect's swelling of the crystal at a fixed shape: the rise in the cell's pressure times its volume, over the bulk modulus for an even scaling of the perfect crystal. A free crystal's can differ much where the crystal is anisotropic or its atoms shift under pressure, and a small one even in sign. The strain energy is roughly what the even swelling would release, and hasn't been taken off.", "known_errors": "We found no sound measurement for this sort of guest and host, so these values are unchecked. In tests, a still finer mesh moved solution and binding energies by up to 0.07 eV (6%) in eight cases, harder datasets at 600 eV by up to 0.04 eV (1%) in six, and a self-consistent density moved five solution energies by up to 0.03 eV (1%). Seventeen metals' vacancies were within 3% of a second program's. The fine mesh's own correction can be 0.6 eV (20 to 60%), so the other methods, which borrow it, aren't wholly independent. The cell's size wasn't tested. Relaxation volumes come from the coarse mesh, and were up to 12% off for five interstitials, and probably about 20% for copper's vacancy, though one doubtful test gave 50%.", "host": {"name": "IrSi", "structure": "MnP type", "space_group": "Pnma (62)", "r²SCAN lattice constants, Å": [5.548, 3.262, 6.273], "r²SCAN bulk modulus, under a uniform stretch with no relaxation, GPa": 263, "supercell": "96 sites, about 12 Å or more from their images", "formation energy, eV per atom": {"r²SCAN": -0.74, "r²SCAN+rVV10": -0.74, "PBEsol": -0.74, "RPBE": -0.68}, "r²SCAN mean Bader charges, e": {"Ir": -1.24, "Si": 1.24}}, "forms": {"as an interstitial": {"solution energy, eV": {"from F₂ gas": {"static": {"r²SCAN": 0.46, "r²SCAN+rVV10": 0.46, "PBEsol": 0.71, "RPBE": 0.9}, "with zero-point energies": {"r²SCAN": 0.49, "r²SCAN+rVV10": 0.49, "PBEsol": 0.75, "RPBE": 0.93}}, "from HF, leaving H₂": {"static": {"r²SCAN": 3.28, "r²SCAN+rVV10": 3.28, "PBEsol": 3.51, "RPBE": 3.59}, "with zero-point energies": {"r²SCAN": 3.23, "r²SCAN+rVV10": 3.22, "PBEsol": 3.46, "RPBE": 3.55}}}, "agreement": "r²SCAN, r²SCAN+rVV10, PBEsol and RPBE put the static solution energy from F₂ gas from 0.46 to 0.90 eV, a spread of 96% of r²SCAN's value.", "log₁₀ of the solubility in this form": {"under F₂": {"100 °C": {"r²SCAN": -11.0, "r²SCAN+rVV10": -11.0, "PBEsol": -14.5, "RPBE": -17.0}, "400 °C": {"r²SCAN": -8.0, "r²SCAN+rVV10": -8.0, "PBEsol": -10.0, "RPBE": -11.4}, "800 °C": {"r²SCAN": -6.6, "r²SCAN+rVV10": -6.6, "PBEsol": -7.9, "RPBE": -8.7}}, "under HF and H₂": {"100 °C": {"r²SCAN": -48.4, "r²SCAN+rVV10": -48.4, "PBEsol": -51.6, "RPBE": -52.7}, "400 °C": {"r²SCAN": -28.9, "r²SCAN+rVV10": -28.9, "PBEsol": -30.8, "RPBE": -31.3}, "800 °C": {"r²SCAN": -19.8, "r²SCAN+rVV10": -19.8, "PBEsol": -21.0, "RPBE": -21.3}}}, "r²SCAN's lowest form": {"form": "The guest is on a site of Si, 0.65 Å from its centre. An atom of Si (1.7 Å from the guest) lies off the sites, or shares one.", "guest's nearest atoms' distances, Å": {"Si": [1.68], "Ir": [2.15]}, "guest's Bader charge, e": -0.88, "guest's Bader volume, Å³": 9.1, "quanta of the guest's vibrations, meV": [20, 41, 67], "relaxation volume, Å³": 12.3, "strain energy of the fixed cell, eV": 0.09, "atoms around the guest (x y z from it, Å)": "Si 0.12 0.00 1.67; Ir -1.72 0.00 -1.30; Ir 1.37 0.00 -1.89; Si 2.30 1.61 -0.15; Si 2.30 -1.61 -0.15; Ir -1.52 1.84 1.62; Ir -1.52 -1.84 1.62; Si -0.48 -1.59 -2.66; Si -0.48 1.59 -2.66; Ir 1.28 1.92 2.14; Ir 1.28 -1.92 2.14; Si 0.20 3.29 0.55; Si 0.20 -3.29 0.55"}, "other low forms": [{"static energy over that form, eV": {"r²SCAN": 0.03, "r²SCAN+rVV10": 0.06, "PBEsol": 0.24, "RPBE": 0.08}, "in r²SCAN": {"form": "The guest lies 1.07 Å from the nearest site, which is one of Si.", "guest's nearest atoms' distances, Å": {"Si": [1.68]}, "guest's Bader charge, e": -0.88, "guest's Bader volume, Å³": 8.8, "quanta of the guest's vibrations, meV": [31, 46, 66], "relaxation volume, Å³": 14.2, "strain energy of the fixed cell, eV": 0.12, "atoms around the guest (x y z from it, Å)": "Si -1.67 0.00 -0.18; Ir 0.69 0.00 2.08; Ir 0.74 -1.93 -1.03; Ir 0.74 1.93 -1.03; Si 1.66 0.00 -2.31; Ir -2.12 0.00 2.18; Si 2.47 -1.66 0.79; Si 2.47 1.66 0.79; Ir -2.09 1.85 -1.48; Ir -2.09 -1.85 -1.48; Si -1.05 3.32 0.05; Si -1.05 -3.32 0.05"}}]}, "at the Ir vacancy": {"lone vacancy's formation energy, eV": {"r²SCAN": 1.85, "r²SCAN+rVV10": 1.92, "PBEsol": 1.81, "RPBE": 1.68}, "solution energy, with the making of the vacancy, eV": {"from F₂ gas": {"static": {"r²SCAN": -0.07, "r²SCAN+rVV10": -0.07, "PBEsol": 0.14, "RPBE": 0.28}, "with zero-point energies": {"r²SCAN": -0.04, "r²SCAN+rVV10": -0.04, "PBEsol": 0.18, "RPBE": 0.32}}, "from HF, leaving H₂": {"static": {"r²SCAN": 2.75, "r²SCAN+rVV10": 2.75, "PBEsol": 2.94, "RPBE": 2.98}, "with zero-point energies": {"r²SCAN": 2.7, "r²SCAN+rVV10": 2.7, "PBEsol": 2.9, "RPBE": 2.94}}}, "binding energy, eV": {"static": {"r²SCAN": 2.39, "r²SCAN+rVV10": 2.45, "PBEsol": 2.38, "RPBE": 2.3}, "with zero-point energies": {"r²SCAN": 2.39, "r²SCAN+rVV10": 2.45, "PBEsol": 2.38, "RPBE": 2.29}}, "agreement": "r²SCAN, r²SCAN+rVV10, PBEsol and RPBE put the static binding energy from 2.30 to 2.45 eV, a spread of 6% of r²SCAN's value.", "log₁₀ of the vacancies per host atom that would trap half of the guests": {"100 °C": {"r²SCAN": -32.4, "r²SCAN+rVV10": -33.2, "PBEsol": -32.3, "RPBE": -31.2}, "400 °C": {"r²SCAN": -17.9, "r²SCAN+rVV10": -18.4, "PBEsol": -18.0, "RPBE": -17.3}, "800 °C": {"r²SCAN": -11.2, "r²SCAN+rVV10": -11.6, "PBEsol": -11.3, "RPBE": -10.9}}, "in r²SCAN": {"form": "The guest lies 1.17 Å from the nearest site, which is one of Si. Site with no atom of its own within 0.7 Å: Ir (1.3 Å from the guest).", "guest's nearest atoms' distances, Å": {"Si": [1.74], "Ir": [2.14]}, "guest's Bader charge, e": -0.86, "guest's Bader volume, Å³": 10.1, "quanta of the guest's vibrations, meV": [29, 46, 55], "relaxation volume, Å³": 2.8, "strain energy of the fixed cell, eV": 0.0, "atoms around the guest (x y z from it, Å)": "Si 0.33 0.00 1.71; Ir 2.01 0.00 -0.72; Si -1.81 1.68 0.33; Si -1.81 -1.68 0.33; Si 1.08 1.71 -2.06; Si 1.08 -1.71 -2.06; Ir -0.75 1.83 2.60; Ir -0.75 -1.83 2.60; Ir 2.04 1.71 2.00; Ir 2.04 -1.71 2.00; Ir -3.35 0.00 -0.46; Si 0.29 3.30 1.08; Si 0.29 -3.30 1.08"}}, "at the Si vacancy": {"lone vacancy's formation energy, eV": {"r²SCAN": 3.52, "r²SCAN+rVV10": 3.64, "PBEsol": 3.63, "RPBE": 3.22}, "solution energy, with the making of the vacancy, eV": {"from F₂ gas": {"static": {"r²SCAN": 1.78, "r²SCAN+rVV10": 1.81, "PBEsol": 2.2, "RPBE": 2.05}, "with zero-point energies": {"r²SCAN": 1.78, "r²SCAN+rVV10": 1.81, "PBEsol": 2.21, "RPBE": 2.06}}, "from HF, leaving H₂": {"static": {"r²SCAN": 4.6, "r²SCAN+rVV10": 4.63, "PBEsol": 5.0, "RPBE": 4.75}, "with zero-point energies": {"r²SCAN": 4.52, "r²SCAN+rVV10": 4.55, "PBEsol": 4.93, "RPBE": 4.68}}}, "binding energy, eV": {"static": {"r²SCAN": 2.2, "r²SCAN+rVV10": 2.29, "PBEsol": 2.14, "RPBE": 2.06}, "with zero-point energies": {"r²SCAN": 2.23, "r²SCAN+rVV10": 2.32, "PBEsol": 2.17, "RPBE": 2.09}}, "agreement": "r²SCAN, r²SCAN+rVV10, PBEsol and RPBE put the static binding energy from 2.06 to 2.29 eV, a spread of 10% of r²SCAN's value.", "log₁₀ of the vacancies per host atom that would trap half of the guests": {"100 °C": {"r²SCAN": -30.6, "r²SCAN+rVV10": -32.0, "PBEsol": -29.9, "RPBE": -28.9}, "400 °C": {"r²SCAN": -17.3, "r²SCAN+rVV10": -18.1, "PBEsol": -17.0, "RPBE": -16.4}, "800 °C": {"r²SCAN": -11.1, "r²SCAN+rVV10": -11.6, "PBEsol": -11.0, "RPBE": -10.6}}, "in r²SCAN": {"form": "The guest is on a site of Si, 0.46 Å from its centre.", "guest's nearest atoms' distances, Å": {"Ir": [2.14, 2.51, 2.51, 2.66]}, "guest's Bader charge, e": -0.68, "guest's Bader volume, Å³": 9.9, "quanta of the guest's vibrations, meV": [15, 22, 39], "relaxation volume, Å³": 0.4, "strain energy of the fixed cell, eV": 0.0, "atoms around the guest (x y z from it, Å)": "Ir 1.36 0.00 -1.66; Ir 1.32 -1.81 1.14; Ir 1.32 1.81 1.14; Ir -1.46 0.00 -2.22; Ir -1.52 1.69 1.70; Ir -1.52 -1.69 1.70; Si -2.45 -1.55 -0.58; Si -2.45 1.55 -0.58; Si -0.44 -3.21 0.15; Si -0.44 3.21 0.15; Si 2.26 0.00 2.45; Si 0.32 1.65 -3.04; Si 0.32 -1.65 -3.04"}}}, "run_times": ["a perfect crystal, relaxed in r²SCAN in VASP, 4 runs (1 to 8 atoms): 74 to 867 s each on 32 vCPUs (AMD EPYC, Intel Xeon).", "a perfect crystal, relaxed in PBEsol in VASP, 3 runs (1 to 8 atoms): 35 to 683 s each on 32 vCPUs (AMD EPYC).", "a perfect crystal, relaxed in RPBE in VASP, 3 runs (1 to 8 atoms): 33 to 605 s each on 32 vCPUs (AMD EPYC, Intel Xeon).", "a perfect crystal, relaxed in r²SCAN+rVV10 in VASP, 3 runs (1 to 8 atoms): 77 to 1,125 s each on 32 vCPUs (AMD EPYC).", "a reference gas, relaxed in r²SCAN in VASP, with its vibrations, 3 runs (2 atoms): 197 to 355 s each on 16 vCPUs (AMD EPYC, Intel Xeon).", "a reference gas, relaxed in PBEsol in VASP, with its vibrations, 3 runs (2 atoms): 142 to 195 s each on 16 vCPUs (AMD EPYC, Intel Xeon).", "a reference gas, relaxed in RPBE in VASP, with its vibrations, 3 runs (2 atoms): 90 to 153 s each on 16 vCPUs (AMD EPYC).", "a reference gas, relaxed in r²SCAN+rVV10 in VASP, with its vibrations, 3 runs (2 atoms): 550 to 829 s each on 16 vCPUs (AMD EPYC).", "single points in r²SCAN and r²SCAN+rVV10 in VASP, with Bader charges by critic2, and r²SCAN's levels on the fine mesh, 11 runs (95 to 97 atoms): 1,524 to 4,929 s each on 32 vCPUs (AMD EPYC, Intel Xeon).", "a PBEsol single point in VASP, on the coarse mesh, 11 runs (95 to 97 atoms): 348 to 586 s each on 16 vCPUs (AMD EPYC, Intel Xeon).", "a RPBE single point in VASP, on the coarse mesh, 11 runs (95 to 97 atoms): 350 to 682 s each on 16 vCPUs (AMD EPYC, Intel Xeon).", "a search for forms and paths with the learned potential PET-OMat-S 1.0, which only proposes structures (97 atoms): 842 s on 8 vCPUs (AMD EPYC).", "a search for forms and paths with the learned potential PET-MAD-S 1.6, which only proposes structures (97 atoms): 1,607 s on 8 vCPUs (AMD EPYC).", "the choice of the next runs, with any further paths from the learned potential PET-OMat-S 1.0, 11 runs: 2 to 492 s each on 4 vCPUs (AMD EPYC, Intel Xeon).", "a r²SCAN single point in VASP, to screen a proposed structure, 66 runs (95 to 97 atoms): 334 to 792 s each on 16 vCPUs (AMD EPYC, Intel Xeon).", "a r²SCAN relaxation in VASP, with the guest's force constants, 9 runs (96 to 97 atoms): 750 to 2,129 s each on 32 vCPUs (AMD EPYC, Intel Xeon).", "a r²SCAN search for a saddle in VASP, with the guest's force constants and a descent to its ends, 10 runs (97 atoms): 1,899 to 11,468 s each on 32 vCPUs (AMD EPYC, Intel Xeon).", "a r²SCAN search for a saddle in VASP, from an elastic band, with the guest's force constants and a descent to its ends, 2 runs (97 atoms): 2,075 to 11,726 s each on 32 vCPUs (AMD EPYC, Intel Xeon).", "PBEsol single points in VASP, with and without spin, 4 runs (96 to 97 atoms): 1,017 to 1,553 s each on 16 vCPUs (AMD EPYC, Intel Xeon).", "a search for single sites' forms with the learned potential PET-MAD-S 1.6, which only proposes structures, 2 runs (95 atoms): 668 to 902 s each on 4 vCPUs (AMD EPYC).", "a search for single sites' forms with the learned potential PET-OMat-S 1.0, which only proposes structures, 2 runs (95 atoms): 677 to 725 s each on 4 vCPUs (AMD EPYC).", "a r²SCAN relaxation in VASP, 2 runs (95 atoms): 833 to 887 s each on 32 vCPUs (AMD EPYC, Intel Xeon).", "a search for the guest's forms at a vacancy with the learned potential PET-OMat-S 1.0, which only proposes structures, 4 runs (96 atoms): 182 to 365 s each on 8 vCPUs (AMD EPYC).", "a search for the guest's forms at a vacancy with the learned potential PET-MAD-S 1.6, which only proposes structures, 2 runs (96 atoms): 234 to 298 s each on 8 vCPUs (AMD EPYC)."]}